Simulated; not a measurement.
{"formula": "Ba2Pd2In", "space_group": "Fdd2", "property": "Bader charges", "method": {"name": "r²SCAN, with Bader's analysis of the density", "program": "our DFT code", "known_error": "In our tests on over 100 crystals, our DFT code's and VASP's mean charges of an element differed by 0.01 e in the median, and by about 0.3 e at most, in perchlorates, where our DFT code's match a calculation with all the electrons."}, "notes": ["A Bader charge is not an oxidation state: in a salt it's usually smaller, and in an alloy it also counts how the atoms share the space.", "Our own script averages the atoms' charges, and gives any maximum of the density on a bond between two like atoms of a non-metal or metalloid to those atoms.", "Electrons between the atoms, as in an electride, count as an atom's unless the density has a maximum there."], "caution": "The crystal's structure or ground state is in some doubt; see the notes after the results.", "values": {"mean_charges_e": {"Ba": 1.16, "Pd": -1.01, "In": -0.29}, "mean_basin_volumes_Å3": {"Ba": 28.8, "Pd": 28.2, "In": 29.7}}, "structure": {"cell": {"a": 11.051, "b": 16.651, "c": 6.245}, "sites": [["Ba", "16b", 0.0799, 0.1996, 0], ["Pd", "16b", 0.0836, 0.1282, 0.5012], ["In", "8a", 0, 0, 0.2626]], "relaxed_in": "r²SCAN", "starting_structure": "a guess, made by putting other elements into a structure that a learned potential had relaxed, and scaling its cell"}, "ground_state": {"method": "r²SCAN", "program": "our DFT code", "energy_above_hull_meV_per_atom": 10, "magnetic_order": "none"}, "notes_on_the_results": {"notes": ["The remaining notes are on the crystal's structure and ground state.", "The crystal lies 10 meV per atom above another structure of this formula, one built by analogy with a form of Sr₂Pd₂In, in space group C2/c."]}, "run_times": {"this_property": ["Our DFT code, r²SCAN single point with Bader charges (10 atoms, 324 k-points): 93 s on 4 vCPUs (Intel Xeon)."]}}